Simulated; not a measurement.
{"material": "NiSi", "structure_type": "space group Pmmn", "space_group": "Pmmn (59)", "method": "Plane-wave PAW DFT, on a perfect, fully ordered crystal. r²SCAN, PBEsol and RPBE each relaxed it at 0 K within its space group, and searched its primitive cell for a lower electronic or magnetic state. Each keeps its own lattice. The main method is r²SCAN, whose lattice and moments any further method takes, with no such search. Spin–orbit coupling is left out unless it's named. The values are thermal means at 295 K over the interpolated bands' Fermi surface, of both spins. ρλ is the resistivity times the mean free path if every state has the same path, and at equal specularity and reflection a lower one usually means that walls and grain boundaries cost less. Its mean is that of the mean conductivity. The ballistic conductance is per area of the named plane. Sheets are counted in the double-zone scheme where the space group sticks bands together. These values have no lab check of their own.", "conventional_cell_by_method": {"r²SCAN": {"a_A": 2.9519, "b_A": 3.2825, "c_A": 4.6689}, "PBEsol": {"a_A": 2.9514, "b_A": 3.276, "c_A": 4.6738}, "RPBE": {"a_A": 3.0454, "b_A": 3.3078, "c_A": 4.7445}}, "primitive_cell_in_r²SCAN": {"vectors_A": [[2.9519, 0.0, 0.0], [0.0, 3.2825, 0.0], [0.0, 0.0, 4.6689]], "fractional_sites": [["Ni", 0.0, 0.0, 0.1568], ["Ni", 0.5, 0.5, 0.8432], ["Si", 0.0, 0.0, 0.6566], ["Si", 0.5, 0.5, 0.3434]]}, "by_method": {"r²SCAN": {"rho_lambda_1e-16_ohm_m2": {"along a": 14.4, "along b": 16.0, "along c": 11.1, "mean": 13.5}, "ballistic_conductance_1e15_S_m2": {"(001)": 0.6, "(100)": 0.513, "(010)": 0.49, "(110)": 0.505, "(101)": 0.576, "(011)": 0.554, "(111)": 0.543, "mean over all planes": 0.555}, "area_of_both_spins_per_A2": 22.6, "mean_speed_1e5_m_s": 7.14, "states_per_eV_and_atom": 0.252}, "PBEsol": {"rho_lambda_1e-16_ohm_m2": {"along a": 13.9, "along b": 15.4, "along c": 10.7, "mean": 13.0}, "ballistic_conductance_1e15_S_m2": {"(001)": 0.619, "(100)": 0.534, "(010)": 0.507, "(110)": 0.523, "(101)": 0.596, "(011)": 0.573, "(111)": 0.562, "mean over all planes": 0.575}, "area_of_both_spins_per_A2": 23.5, "mean_speed_1e5_m_s": 6.89, "states_per_eV_and_atom": 0.27}, "RPBE": {"rho_lambda_1e-16_ohm_m2": {"along a": 13.9, "along b": 15.4, "along c": 10.7, "mean": 13.0}, "ballistic_conductance_1e15_S_m2": {"(001)": 0.618, "(100)": 0.535, "(010)": 0.51, "(110)": 0.522, "(101)": 0.599, "(011)": 0.575, "(111)": 0.563, "mean over all planes": 0.577}, "area_of_both_spins_per_A2": 23.5, "mean_speed_1e5_m_s": 6.73, "states_per_eV_and_atom": 0.295}, "r²SCAN with spin–orbit coupling": {"rho_lambda_1e-16_ohm_m2": {"along a": 14.5, "along b": 16.1, "along c": 11.1, "mean": 13.5}, "ballistic_conductance_1e15_S_m2": {"(001)": 0.599, "(100)": 0.51, "(010)": 0.486, "(110)": 0.503, "(101)": 0.574, "(011)": 0.552, "(111)": 0.541, "mean over all planes": 0.554}, "area_of_both_spins_per_A2": 22.6, "mean_speed_1e5_m_s": 7.12, "states_per_eV_and_atom": 0.252}, "LAK": {"rho_lambda_1e-16_ohm_m2": {"along a": 14.9, "along b": 16.6, "along c": 11.4, "mean": 13.9}, "ballistic_conductance_1e15_S_m2": {"(001)": 0.584, "(100)": 0.497, "(010)": 0.474, "(110)": 0.49, "(101)": 0.559, "(011)": 0.537, "(111)": 0.527, "mean over all planes": 0.539}, "area_of_both_spins_per_A2": 22.0, "mean_speed_1e5_m_s": 7.09, "states_per_eV_and_atom": 0.247}, "TASK": {"rho_lambda_1e-16_ohm_m2": {"along a": 14.8, "along b": 16.6, "along c": 11.5, "mean": 14.0}, "ballistic_conductance_1e15_S_m2": {"(001)": 0.579, "(100)": 0.496, "(010)": 0.475, "(110)": 0.492, "(101)": 0.557, "(011)": 0.533, "(111)": 0.525, "mean over all planes": 0.537}, "area_of_both_spins_per_A2": 21.9, "mean_speed_1e5_m_s": 7.48, "states_per_eV_and_atom": 0.233}, "HSE06": {"rho_lambda_1e-16_ohm_m2": {"along a": 14.5, "along b": 15.8, "along c": 11.2, "mean": 13.5}, "ballistic_conductance_1e15_S_m2": {"(001)": 0.592, "(100)": 0.509, "(010)": 0.491, "(110)": 0.504, "(101)": 0.572, "(011)": 0.554, "(111)": 0.543, "mean over all planes": 0.554}, "area_of_both_spins_per_A2": 22.6, "mean_speed_1e5_m_s": 8.81, "states_per_eV_and_atom": 0.198}}, "mean_rho_lambda": {"range_across_methods_as_percent_of_their_mean": 7.1, "over_copper's_in_the_same_functional": {"r²SCAN": 2.05, "PBEsol": 2.0, "RPBE": 1.88, "r²SCAN with spin–orbit coupling": 2.06, "LAK": 2.11, "TASK": 2.12, "HSE06": 2.06}}, "sheets_in_r²SCAN_at_0_K_with_at_least_1_percent_of_the_area": [{"copies": 1, "form": "closed, around holes", "percent_of_the_area": 31.0, "mean_speed_1e5_m_s": 9.06}, {"copies": 2, "form": "closed, around electrons", "percent_of_the_area": 31.0, "mean_speed_1e5_m_s": 4.95}, {"copies": 2, "form": "closed, around electrons", "percent_of_the_area": 28.0, "mean_speed_1e5_m_s": 6.24}, {"copies": 1, "form": "closed, around holes", "percent_of_the_area": 9.8, "mean_speed_1e5_m_s": 10.4}], "percent_of_the_projected_states_within_0.1_eV_of_the_Fermi_level_in_r²SCAN": {"Ni s": 2, "Ni p": 4, "Ni d": 52, "Si s": 10, "Si p": 31, "Si d": 1}, "run_times": ["r²SCAN relaxation of the crystal, with a search for lower electronic states, in the DFT code (4 atoms): 127 s on 32 vCPUs (AMD EPYC).", "PBEsol relaxation of the crystal, with a search for lower electronic states, in the DFT code (4 atoms): 41 s on 32 vCPUs (AMD EPYC).", "RPBE relaxation of the crystal, with a search for lower electronic states, in the DFT code (4 atoms): 33 s on 32 vCPUs (AMD EPYC).", "r²SCAN Fermi surface, in the DFT code (4 atoms): 20 s on 16 vCPUs (AMD EPYC).", "PBEsol Fermi surface, in the DFT code (4 atoms): 11 s on 16 vCPUs (Intel Xeon 6975P-C).", "RPBE Fermi surface, in the DFT code (4 atoms): 7 s on 16 vCPUs (AMD EPYC).", "r²SCAN with spin–orbit coupling Fermi surface, in the DFT code (4 atoms): 49 s on 16 vCPUs (Intel Xeon 6975P-C).", "LAK Fermi surface, in the DFT code (4 atoms): 17 s on 16 vCPUs (Intel Xeon 6975P-C).", "TASK Fermi surface, in the DFT code (4 atoms): 42 s on 16 vCPUs (Intel Xeon).", "HSE06 Fermi surface, in the DFT code (4 atoms): 25 s on 16 vCPUs (AMD EPYC)."]}